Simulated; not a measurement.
{"series": "Ions by the loss of X from PFX, in the gas", "what_changes": "the ligand X", "about": "These values are gathered from the members' own records, and the series may have further members that aren't given here. A pair of members is compared in the methods that have both. The methods disagree on it if two put it in opposite orders, each by more than any stated margin, and it's otherwise too close to tell if one is within that margin. Signs are counted likewise. A percentage is null where the mean size is within the margin. Agreement between methods doesn't show that they're right.", "quantities": [{"quantity": "the threshold at 0 K of dissociative attachment, with the electron on what is lost, in eV", "methods_and_checks": ["A threshold is the least energy that an electron has to bring for the parts at rest, with no barrier or resonance calculated, and a negative one means that the step gives out energy. Single points in PySCF, in a triple-zeta basis with diffuse functions (quadruple zeta for CCSD(T)), on ωB97X-D3(BJ) structures, with a shared spin–orbit shift and, unless the value is vertical, zero-point energy. A member may never have been made. Each ion has the lowest form that any start reached. Other isomers weren't searched for, and may lie lower. Thresholds of attachment aren't checked against measurements."], "members": [{"member": "e⁻ + PHF → PF + H⁻ (X = H)", "ωB97M-V": 2.35, "PBE0-D3(BJ)": 2.42, "r²SCAN-D4": 2.35, "B2GP-PLYP-D3(BJ)": 2.48, "CCSD(T)": 2.33}, {"member": "e⁻ + PF2 → PF + F⁻ (X = F)", "ωB97M-V": 1.87, "PBE0-D3(BJ)": 1.81, "r²SCAN-D4": 1.82, "B2GP-PLYP-D3(BJ)": 1.7, "CCSD(T)": 1.73}, {"member": "e⁻ + PFCl → PF + Cl⁻ (X = Cl)", "ωB97M-V": 0.01, "PBE0-D3(BJ)": 0.04, "r²SCAN-D4": 0.01, "B2GP-PLYP-D3(BJ)": -0.09, "CCSD(T)": -0.11}, {"member": "e⁻ + PFBr → PF + Br⁻ (X = Br)", "ωB97M-V": -0.37, "PBE0-D3(BJ)": -0.32, "r²SCAN-D4": -0.35, "B2GP-PLYP-D3(BJ)": -0.45, "CCSD(T)": -0.51}], "agreement": {"margin": 0.05, "all methods": {"on_each_member's_sign": {"agree": 3, "disagree": 0, "too_close_to_tell": 1}, "on_each_pair's_order": {"agree": 6, "disagree": 0}}, "PBE0-D3(BJ) against ωB97M-V": {"on_each_member's_sign": {"agree": 3, "disagree": 0, "too_close_to_tell": 1}, "on_each_pair's_order": {"agree": 6, "disagree": 0}, "mean_difference": 0.0225, "mean_absolute_difference_as_percent_of_the_mean_size": 4.6, "mean_absolute_difference_in_changes_between_members_as_percent_of_their_mean_size": 4.1}, "r²SCAN-D4 against ωB97M-V": {"on_each_member's_sign": {"agree": 3, "disagree": 0, "too_close_to_tell": 1}, "on_each_pair's_order": {"agree": 6, "disagree": 0}, "mean_difference": -0.0075, "mean_absolute_difference_as_percent_of_the_mean_size": 1.5, "mean_absolute_difference_in_changes_between_members_as_percent_of_their_mean_size": 2.1}, "B2GP-PLYP-D3(BJ) against ωB97M-V": {"on_each_member's_sign": {"agree": 3, "disagree": 0, "too_close_to_tell": 1}, "on_each_pair's_order": {"agree": 6, "disagree": 0}, "mean_difference": -0.055, "mean_absolute_difference_as_percent_of_the_mean_size": 10.4, "mean_absolute_difference_in_changes_between_members_as_percent_of_their_mean_size": 9.2}, "CCSD(T) against ωB97M-V": {"on_each_member's_sign": {"agree": 3, "disagree": 0, "too_close_to_tell": 1}, "on_each_pair's_order": {"agree": 6, "disagree": 0}, "mean_difference": -0.105, "mean_absolute_difference_as_percent_of_the_mean_size": 9.1, "mean_absolute_difference_in_changes_between_members_as_percent_of_their_mean_size": 3.8}}}]}